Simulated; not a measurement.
{"reaction": "SiF3CH3 + HF → SiF4 + CH4", "what": "Protolysis in the gas: the F of HF takes the place of CH3 on Si, and that leaves with its H.", "about": "One reaction of two uncharged molecules in the gas. The first is a precursor for atomic layer or chemical vapour deposition, a fragment of one or the product of its earlier exchanges, and the other a co-reactant, etchant, by-product or radical that it may meet. Such reactions run where doses overlap, and are only analogues of those on a surface. The reaction was listed by rule, so the same pair may react faster in another way, and its molecules may never have been made. Each is taken as a monomer, though some, such as BH3 and many of Al's, dimerise. Formulas show which atoms are joined, and no multiple bonds.", "method": {"program": "PySCF 2.15.1, in Gaussian basis sets with density fitting. Elements beyond Kr have scalar-relativistic core potentials, and lighter ones no relativity.", "search": "The learned potential OrbMol-v2 searched each molecule's shapes, conformers and spins. It sought the path from random guesses with the bonds half made, and by drawing the free molecules together, and followed each saddle down on both sides. Isomers of one complex are taken to interconvert freely.", "structures": "The lowest few forms of each molecule and the lowest path's saddles were relaxed in ωB97X-D3(BJ), in def2-TZVP with def2-SVP on C and H. So were that path's intermediates, and the reactants' complex and the deepest one where the potential binds them by over 34 kJ/mol, in one whole spin. That functional also gave the harmonic vibrations (by finite differences), the dipoles, the Mayer bond orders and the Hirshfeld charges, whose free atoms are spherical, spin-restricted Hartree–Fock ones.", "energies": "Single points on those structures in def2-TZVPD, with no counterpoise correction. ωB97M-V is the main method, and each molecule has the spin that is lowest in it. Open shells are unrestricted, and so is a singlet saddle, pair's complex or molecule with a partly filled d shell, where ωB97X-D3(BJ) finds that lower. Those states were tested for stability only in that functional, from which the others start. The d⁰ molecules of Cr, Ru and Os were tested too, unless a doubt says otherwise, but are taken as open shells only where all four functionals prefer that by 8 kJ/mol or more, since exact exchange favours it. Other singlet molecules are restricted and untested. r²SCAN has no exact exchange, and usually puts barriers too low. Spin–orbit coupling is left out, but for the levels of free O, OH and halogen atoms, which are from separate first-order PBE0 runs in our DFT code.", "CCSD(T)": "On restricted Hartree–Fock orbitals with a frozen core, in def2-TZVPP, plus MP2's change on going to def2-QZVPP. It isn't extrapolated to a complete basis. Transition metals' outer s and p shells, and the d shells of Ga to Br and In to I, are correlated in these valence bases with no counterpoise correction, which overbinds their saddles and complexes (by up to 26 kJ/mol, or 39%, in a few tests in MP2).", "thermal_terms": "Ideal gases at 1 bar, of rigid rotors with unscaled harmonic vibrations, each in one conformer. The entropy of modes under about 100 cm⁻¹ is damped by Grimme's formula. All the methods share these terms.", "rates": "Transition-state theory from the free reactants over each saddle, with Eckart's tunnelling. That is in series with their meeting, as hard spheres 5 Å across, and with the products' parting, by detailed balance with such a meeting (or for a single product, with its falling apart at kT/h). They're forward rates, in the limit of high pressure, with any complex in a steady state. An error of 10 kJ/mol changes one eightfold at 300 °C. The shared entropies' error can be tenfold too, and isn't in the spread."}, "known_errors": ["Against measurements on small molecules, ωB97M-V missed three of our five marks. Its reaction enthalpies are off by 7 kJ/mol on average (8%) in 27 cases with no transition metal, which passed, and by 20 (24%) in 14 with one, which missed. Its 16 rates of abstraction are off threefold on average, which passed. Its 12 other rates are off twentyfold, and their changes between like cases by 106%, which missed. The worst are its only two of transition metals: Ti(NMe2)4 with NH3 is ten million times too slow, for no known reason, and Fe(CO)4 with H2, which changes spin, 20,000 times too fast. Its 20 activation energies are off by 7 kJ/mol (42%), which missed. In that order CCSD(T), which lacks that Ti case, is off by 6%, 16%, elevenfold, eightfold and 21%. Four more cases have no calculated rate. Nearly all the rates are of silanes and germanes, and none is of Mo, W, Ru, Rh or Ir, nor of an exchange between centres, a silylation, an addition to an oxo or a transfer of O.", "In 47 random cases with a rate, most of them small, a separate search from other random starts gave one over ten times higher in 1 (2%), by 300,000 times, and over ten times lower in 2.", "DFT refines only the potential's lowest saddle for a stage, unless that fails. "], "molecules": {"SiF3CH3": {"spin": "singlet", "reacting_bonds": ["Si–C 1.83 Å, order 1.18"], "charges_e": ["Si +0.59"], "dipole_D": 2.43, "symmetry_number": 3}, "HF": {"spin": "singlet", "reacting_bonds": ["H–F 0.93 Å, order 0.97"], "dipole_D": 1.9, "symmetry_number": 1}, "SiF4": {"spin": "singlet", "reacting_bonds": ["Si–F 1.57 Å, order 1.20"], "charges_e": ["Si +0.69"], "dipole_D": 0.0, "symmetry_number": 12}, "CH4": {"spin": "singlet", "reacting_bonds": ["H–C 1.10 Å, order 1.00"], "dipole_D": 0.0, "symmetry_number": 12}}, "reaction_enthalpy_at_298_K_kJ_mol": {"ωB97M-V": -125.2, "PW6B95-D3(BJ)": -128.1, "PBE0-D3(BJ)": -118.7, "r²SCAN-D4": -132.4, "CCSD(T)": -131.7, "range": "13.7 kJ/mol, 11% of their mean size", "signs": "agree"}, "of_which_zero_point_kJ_mol": 4.4, "reaction_entropy_at_298_K_J_mol_K": -18.3, "ωB97M-V_reaction_free_energy_at_1_bar_kJ_mol": {"100 °C": -118.3, "200 °C": -116.2, "300 °C": -113.8, "400 °C": -111.3}, "paths": [{"whole_spin": "singlet", "tries": 192, "path": "The lowest found. A lower one may exist.", "stages": [{"saddle_between": "the reactants' complex and the products' complex, by descents in DFT", "imaginary_mode_cm-1": "966i", "enthalpy_over_the_free_reactants_at_298_K_kJ_mol": {"ωB97M-V": 142.3, "PW6B95-D3(BJ)": 141.2, "PBE0-D3(BJ)": 136.7, "r²SCAN-D4": 122.9, "CCSD(T)": 156.9, "range": "34.0 kJ/mol, 24% of their mean size", "signs": "agree"}, "of_which_zero_point_kJ_mol": 0.1, "entropy_at_298_K_J_mol_K": -147.3, "parting": ["Si–C 2.05 Å, order 0.75", "H–F 1.21 Å, order 0.36"], "forming": ["Si–F 1.85 Å, order 0.65", "H–C 1.33 Å, order 0.43"], "other_bonds_between_the_two": ["Si–H 1.79 Å, order 0.15"], "charge_on_the_first_reactants_atoms_e": 0.03, "structure_Å": "C 0.00 0.00 0.00; H 0.11 0.94 -0.58; H -1.04 -0.02 0.36; H 0.19 -0.82 -0.70; Si 0.92 -0.77 1.66; F -0.04 -2.05 1.51; F 2.32 -1.51 1.50; F 0.46 -0.29 3.09; F 1.81 0.85 1.46; H 0.97 0.68 0.60"}]}], "rates": {"°C": [100, 200, 300, 400], "log10_rate_constant_cm3_per_molecule_and_s": {"ωB97M-V": [-33.7, -29.5, -26.7, -24.7], "PW6B95-D3(BJ)": [-33.6, -29.4, -26.6, -24.6], "PBE0-D3(BJ)": [-33.0, -28.9, -26.2, -24.2], "r²SCAN-D4": [-31.0, -27.4, -24.9, -23.2], "CCSD(T)": [-35.8, -31.1, -28.0, -25.8], "range": [4.8, 3.7, 3.1, 2.6]}, "ωB97M-V_log10_chance_per_collision": [-24.5, -20.3, -17.5, -15.5], "ωB97M-V_limited_at_300_°C_by": "a saddle", "ωB97M-V_tunnelling_factor_at_the_highest_saddle": [1.9, 1.5, 1.3, 1.2]}, "run_times": ["search over shapes, conformers and spins, with the learned potential OrbMol-v2, 4 runs (2 to 8 atoms): 9 to 20 s each on 4 vCPUs (AMD EPYC, Intel Xeon).", "ωB97X-D3(BJ) relaxations and vibrations, and single points in four functionals, in PySCF, 2 runs (5 to 8 atoms): 58 to 91 s each on 8 vCPUs (AMD EPYC).", "ωB97X-D3(BJ) relaxations and vibrations, and single points in four functionals, in PySCF, 2 runs (2 to 5 atoms): 10 to 15 s each on 4 vCPUs (AMD EPYC).", "search for a reaction's path, with the learned potential OrbMol-v2, 2 runs (10 atoms): 184 to 207 s each on 16 vCPUs (AMD EPYC, Intel Xeon).", "ωB97X-D3(BJ) saddle search and vibrations, and single points in four functionals, in PySCF (10 atoms): 926 s on 8 vCPUs (AMD EPYC).", "CCSD(T) in a triple-zeta basis, and MP2 in that and a quadruple-zeta one, in PySCF, 3 runs (5 to 10 atoms): 86 to 496 s each on 8 vCPUs (AMD EPYC).", "CCSD(T) in a triple-zeta basis, and MP2 in that and a quadruple-zeta one, in PySCF, 2 runs (2 to 5 atoms): 4 to 7 s each on 4 vCPUs (AMD EPYC)."]}